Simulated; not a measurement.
{"subject": "Segregation of B to the Σ5 (310)[001] symmetric tilt boundary of Ir (fcc)", "series": ["Guests at the Σ5 (310)[001] symmetric tilt boundary of Ir (fcc), in which the guest changes", "B at the grain boundaries of Ir (fcc), in which the boundary changes", "B at the Σ5 (310)[001] symmetric tilt boundary of fcc metals, in which the host changes"], "method": "Plane-wave PAW r²SCAN, at a cutoff of 570 eV, with no spin–orbit coupling, zero-point energy or entropy. The periodic cell has 176 sites and one guest for every 0.94 nm² of the boundary, 9.8 Å from its images. Its size is fixed, and its second boundary, whose atoms are held, is 13.8 Å away. The learned potential PET-MAD proposed forms at the boundary from 52 starts. r²SCAN relaxed 6 of those forms, mostly the likeliest to be lowest. The perfect crystal, in a cell of 108 sites, was searched likewise. The starts had the guest both on sites and in holes, and an atom that it replaces goes to the perfect crystal. A guest beside a vacancy wasn't tried, and a large one may lie lower there. Relaxations ran to 0.015 eV/Å, looser than the program's default, on 4 k-points with a Gaussian smearing of 0.25 eV. Each energy is a single point on 23 k-points, at a smearing of 0.15 eV, with a search for lower electronic states, extrapolated to no smearing. In those the program solves a few k-points and interpolates to the rest, which isn't its default, and the search's trials take a coarser mesh. The other cells' meshes are about as dense. The other methods are such single points on r²SCAN's lowest structures, scaled to their own volume of Ir: PBEsol (330 eV, lengths × 0.9959) and RPBE (330 eV, lengths × 1.011). Neighbours are an element's atoms up to 1.25 times as far as its nearest. A segregation energy is a form's energy less that of the guest's lowest form in the perfect crystal, so a negative one means that the boundary binds it. Whether the guest would dissolve or precipitate isn't tested.", "known_errors": "In our tests on 14 cases in metals, twice the area moved the lowest segregation energy by 0.04 eV on average (6% of the mean size, and at most 0.20 eV), and the change in the work of separation by 0.05 eV on average (5% of the mean size, and at most 0.39 eV). Harder searches on other potentials found a form over 0.05 eV lower, in the bulk or at the boundary, in none of 40 random cases, and on the faces in 1 of 40.", "lab_check": "This sort missed its lab check, of segregation energies in metals. Differences between guests' enthalpies in one metal were off by 0.43 eV, or 139% of their measured size. The median of three of our higher-energy boundaries stood for a polycrystal. Ours is the lowest site's energy at 0 K, while a measurement is made hot, and averages over many sites.", "clean_boundary": {"method": "r²SCAN", "crystal": "fcc", "sigma": 5, "disorientation_deg": 36.87, "energy_J_m2": 1.66, "excess_volume_A": 0.41, "work_of_separation_J_m2": 5.01, "roomiest_hole_radius_A": 2.13, "roomiest_hole_radius_in_the_bulk_A": 1.92, "repeat_in_coincidence_cells": 1, "found_by": "A search of 1,660 trials on interatomic potentials, ranked by the learned PET-MAD, varied the grains' slide, the boundary's number of atoms and its repeat, at the crystal's composition. r²SCAN relaxed the lowest candidates, and this is the lowest of those that ended soundly, or the simplest that ties with it."}, "in_the_perfect_crystal": [{"form": "interstitial", "r²SCAN": {"nearest_site_of_the_clean_cell_A": 1.92, "guest_to_neighbours_A": {"Ir": [2.05, 2.05, 2.05, 2.05, 2.05, 2.05]}, "guest_Voronoi_volume_A3": 8.6, "largest_move_of_the_host_A": 0.13, "guest_Bader_charge_e": 0.39}}, {"form": "in place of Ir", "r²SCAN": {"site_without_the_guest": {"neighbours": "12 Ir at a mean 2.72 Å", "Voronoi_volume_A3": 14.2}, "guest_off_that_site_A": 1.4, "guest_to_neighbours_A": {"Ir": [2.04, 2.04, 2.04, 2.04, 2.45]}, "guest_Voronoi_volume_A3": 12.5, "largest_move_of_the_host_A": 0.07, "guest_Bader_charge_e": 0.48, "above_the_lowest_eV": 0.61}}], "at_the_boundary": [{"form": "interstitial, 0.8 Å from the plane", "such_places_per_nm2": 8.56, "r²SCAN": {"nearest_site_of_the_clean_cell_A": 2.08, "guest_to_neighbours_A": {"Ir": [2.07, 2.13, 2.22, 2.23, 2.23, 2.57, 2.57]}, "guest_Voronoi_volume_A3": 10.5, "largest_move_of_the_host_A": 0.06, "guest_Bader_charge_e": 0.39, "segregation_energy_eV": -1.77}}, {"form": "interstitial, 0.4 Å from the plane", "such_places_per_nm2": 8.56, "r²SCAN": {"nearest_site_of_the_clean_cell_A": 1.86, "guest_to_neighbours_A": {"Ir": [2.05, 2.05, 2.06, 2.06, 2.16]}, "guest_Voronoi_volume_A3": 11.0, "largest_move_of_the_host_A": 0.23, "guest_Bader_charge_e": 0.45, "segregation_energy_eV": -1.56}}, {"form": "interstitial, 0.9 Å from the plane", "such_places_per_nm2": 8.56, "r²SCAN": {"nearest_site_of_the_clean_cell_A": 1.85, "guest_to_neighbours_A": {"Ir": [2.06, 2.07, 2.07, 2.07, 2.15, 2.16]}, "guest_Voronoi_volume_A3": 9.4, "largest_move_of_the_host_A": 0.2, "guest_Bader_charge_e": 0.34, "segregation_energy_eV": -1.29}}, {"form": "near a site of Ir, whose atom it has pushed into a hole, 2.0 Å from the plane", "such_places_per_nm2": 8.56, "r²SCAN": {"site_without_the_guest": {"neighbours": "10 Ir at a mean 2.75 Å", "Voronoi_volume_A3": 16.6}, "guest_off_that_site_A": 0.92, "guest_to_neighbours_A": {"Ir": [2.07, 2.13, 2.18, 2.18, 2.26]}, "guest_Voronoi_volume_A3": 11.7, "largest_move_of_the_host_but_for_the_pushed_atom_A": 0.21, "guest_Bader_charge_e": 0.41, "segregation_energy_eV": -1.12}}, {"form": "off its site, 1.1 Å from the plane, with one Ir site left empty 1.9 Å away", "such_places_per_nm2": 8.56, "r²SCAN": {"site_without_the_guest": {"neighbours": "12 Ir at a mean 2.71 Å", "Voronoi_volume_A3": 14.2}, "guest_off_that_site_A": 1.85, "guest_to_neighbours_A": {"Ir": [2.03, 2.04, 2.04, 2.08, 2.18]}, "guest_Voronoi_volume_A3": 12.2, "largest_move_of_the_host_A": 0.15, "guest_Bader_charge_e": 0.43, "segregation_energy_eV": -0.28}}, {"form": "off its site, 0.9 Å from the plane, with one Ir site (the roomiest) left empty 1.8 Å away", "such_places_per_nm2": 8.56, "r²SCAN": {"site_without_the_guest": {"neighbours": "10 Ir at a mean 2.75 Å", "Voronoi_volume_A3": 16.6}, "guest_off_that_site_A": 1.75, "guest_to_neighbours_A": {"Ir": [2.03, 2.05, 2.13, 2.13, 2.18]}, "guest_Voronoi_volume_A3": 13.9, "largest_move_of_the_host_A": 0.17, "guest_Bader_charge_e": 0.4, "segregation_energy_eV": -0.21}}], "lowest_form": {"segregation_energy_eV": {"r²SCAN": -1.77, "PBEsol": -1.95, "RPBE": -1.6}, "agreement": "The methods agree on the sign. In r²SCAN, PBEsol and RPBE the boundary binds the guest. They span 0.35 eV, or 18% of the largest."}, "cohesion": {"method": "The cell is parted at the weakest cut that was found for the clean boundary (others may be as weak) by 13 Å of vacuum, with a dipole correction, and relaxed. The change in the work of separation is the guest's energy on the faces less that in its lowest form at the boundary (Rice and Wang's measure), so a positive one strengthens it and a negative one embrittles it. This is ideal brittle parting, with no plasticity, and it matters only as far as the guest gathers there. r²SCAN relaxed 4 of the potential's forms on the faces.", "lab_check": "This sort passed its lab check, of the sign of a guest's effect on cohesion in metals. Most of those measurements are loose, and the size of the change is unchecked.", "with_the_guest_in_its_lowest_form_on_or_just_under_either_face": {"form": "added, 0.3 Å beyond the outermost plane of a face", "r²SCAN": {"guest_to_neighbours_A": {"Ir": [2.05, 2.09, 2.1, 2.11]}, "largest_move_of_the_host_A": 0.12, "guest_Bader_charge_e": 0.25, "change_in_work_function_eV": 0.04, "segregation_energy_eV": -2.36}, "change_in_work_of_separation_eV_per_guest": {"r²SCAN": -0.59, "PBEsol": -0.39, "RPBE": -0.44}, "at_this_coverage": {"r²SCAN": {"J_m2": -0.1, "percent_of_the_clean_work": -2.0}}, "agreement": "The methods agree on the sign. In r²SCAN, PBEsol and RPBE it lowers the work of separation of the boundary. They span 0.20 eV, or 34% of the largest."}, "with_the_guest_left_where_that_cut_finds_it": {"form": "added, 0.4 Å beneath the outermost plane of a face, though open to the vacuum", "r²SCAN": {"guest_to_neighbours_A": {"Ir": [2.06, 2.08, 2.08, 2.09, 2.57]}, "largest_move_of_the_host_A": 0.13, "guest_Bader_charge_e": 0.28, "change_in_work_function_eV": 0.0, "segregation_energy_eV": -2.06}, "change_in_work_of_separation_eV_per_guest": {"r²SCAN": -0.29, "PBEsol": -0.12, "RPBE": -0.18}, "at_this_coverage": {"r²SCAN": {"J_m2": -0.05, "percent_of_the_clean_work": -1.0}}, "agreement": "The methods agree on the sign. In r²SCAN, PBEsol and RPBE it lowers the work of this parting, which isn't the easiest. They span 0.17 eV, or 59% of the largest."}}, "structure": {"about": "The lowest form at the boundary, relaxed in r²SCAN, in Å, from the guest outwards. The boundary is normal to z.", "cell": [[7.69, 6.079, 0.0], [-7.69, 6.079, 0.0], [0.0, 0.0, 27.56]], "atoms": "B 0.00 0.00 0.00; Ir 0.00 0.96 1.83; Ir 0.00 -2.11 -0.32; Ir 0.00 1.58 -1.56; Ir 1.95 -0.26 -1.06; Ir -1.95 -0.26 -1.06; Ir -1.93 -0.99 1.37; Ir 1.94 -0.99 1.37; Ir -1.95 2.11 0.17; Ir 1.95 2.11 0.17; Ir 0.00 -0.86 -2.83; Ir 0.00 -1.49 3.11; Ir -1.92 -2.72 -2.18; Ir 1.92 -2.72 -2.17; Ir 0.00 4.02 -0.34; Ir -1.92 0.96 -3.45; Ir 1.93 0.96 -3.45; Ir -1.92 0.33 3.69; Ir 1.92 0.33 3.69; Ir -1.92 2.76 2.58; Ir 1.92 2.77 2.58; Ir -3.84 0.96 1.85; Ir -3.83 -2.08 -0.35; Ir 3.84 -2.08 -0.35; Ir 3.85 0.96 1.85; Ir -1.92 3.37 -2.17; Ir 1.92 3.37 -2.17; Ir 3.85 1.57 -1.57; Ir -3.85 1.57 -1.57; Ir -1.91 -4.02 0.15; Ir 1.91 -4.02 0.15; Ir -1.92 -3.32 2.57; Ir 1.93 -3.33 2.57; Ir 0.00 -4.55 -1.60; Ir -3.86 -0.86 -2.81; Ir 3.86 -0.86 -2.81; Ir 0.00 2.21 4.34; Ir 0.00 2.77 -4.03; Ir -3.84 -1.47 3.08; Ir 3.85 -1.47 3.08; Ir 0.00 -3.31 -4.01; Ir -1.92 -1.48 -4.61; Ir 1.93 -1.48 -4.61; Ir 0.00 0.33 -5.24; Ir 0.00 -5.13 1.84; Ir 0.00 -0.27 5.52; Ir 0.00 4.61 3.08; Ir -1.92 -2.09 4.95; Ir 1.93 -2.09 4.95; Ir 0.00 -3.90 4.30; Ir 5.77 -0.27 -1.07; Ir -5.77 -0.27 -1.07; Ir 0.00 5.21 -2.81; Ir -5.76 -0.98 1.34; Ir 5.77 -0.98 1.34; Ir -3.84 2.18 4.30; Ir 3.85 2.18 4.30; Ir -3.85 2.77 -4.01; Ir 3.85 2.77 -4.01; Ir -3.84 0.33 -5.24; Ir 3.85 0.33 -5.24; Ir -1.92 2.18 -5.86; Ir 1.93 2.18 -5.86; Ir -1.92 1.56 6.12; Ir 1.92 1.56 6.12; Ir -1.92 3.99 4.95; Ir 1.93 3.99 4.95; Ir -3.84 -0.27 5.52; Ir 3.85 -0.27 5.52; Ir 0.00 -2.11 -6.43; Ir -5.76 0.96 -3.45; Ir 5.77 0.96 -3.45; Ir -5.77 0.32 3.67; Ir 5.77 0.32 3.67; Ir 0.00 -2.71 6.74; Ir -1.92 -3.90 -5.86; Ir 1.93 -3.90 -5.86; Ir -1.92 -0.27 -7.06; Ir 1.93 -0.27 -7.06; Ir -5.77 -1.48 -4.62; Ir 5.77 -1.48 -4.62; Ir 0.00 3.38 6.76; Ir 0.00 3.98 -6.44; Ir -1.92 -0.86 7.36; Ir 1.93 -0.86 7.36; Ir 0.00 -5.74 -5.24; Ir -3.84 -2.11 -6.43; Ir 3.85 -2.11 -6.43; Ir 0.00 1.55 -7.68; Ir -1.92 -4.52 6.12; Ir 1.93 -4.52 6.12; Ir 0.00 0.93 7.94; Ir 0.00 5.81 5.52; Ir -3.84 -2.71 6.74; Ir 3.85 -2.71 6.74; Ir -3.84 1.55 -7.68; Ir 3.85 1.55 -7.68; Ir -3.84 0.93 7.94; Ir 3.85 0.93 7.94; Ir 0.00 -0.89 -8.85; Ir 0.00 -4.53 -7.68; Ir -1.92 -2.70 -8.28; Ir 1.93 -2.70 -8.28; Ir -5.76 -0.26 -7.06; Ir 5.77 -0.26 -7.06; Ir -1.92 3.38 -8.28; Ir 1.93 3.38 -8.28; Ir -1.92 2.77 8.56; Ir 1.93 2.77 8.57; Ir 0.01 -1.49 9.18; Ir -1.92 -3.31 8.56; Ir 1.93 -3.31 8.56; Ir -5.76 -0.86 7.37; Ir 5.77 -0.86 7.36; Ir 0.00 -5.15 7.93; Ir -3.84 -0.89 -8.84; Ir 3.85 -0.89 -8.84; Ir -1.92 0.93 -9.49; Ir 1.93 0.93 -9.49; Ir -1.92 0.34 9.78; Ir 1.93 0.34 9.78; Ir -3.84 -1.49 9.18; Ir 3.85 -1.49 9.18; Ir 0.00 5.19 -8.84; Ir 0.01 4.59 9.18; Ir 0.01 2.78 -10.12; Ir 0.00 2.15 10.35; Ir 0.00 -3.30 -10.12; Ir -1.92 -1.50 -10.72; Ir 1.93 -1.50 -10.72; Ir 0.00 -3.93 10.35; Ir -5.76 0.93 -9.49; Ir 5.77 0.93 -9.49; Ir -3.84 2.78 -10.12; Ir 3.85 2.78 -10.12; Ir 0.01 0.34 -11.22; Ir -3.84 2.15 10.35; Ir 3.85 2.15 10.35; Ir -1.92 -2.11 10.99; Ir -5.76 0.34 9.78; Ir 1.93 -2.11 10.99; Ir 5.77 0.34 9.78; Ir 0.01 -0.26 11.62; Ir -1.92 3.97 11.00; Ir 1.93 3.97 11.00; Ir -3.84 0.34 -11.22; Ir 3.85 0.34 -11.22; Ir -3.84 -0.26 11.62; Ir 3.85 -0.26 11.62; Ir -5.76 -1.50 -10.72; Ir 5.77 -1.50 -10.72; Ir -1.92 2.15 -11.94; Ir 1.93 2.15 -11.94; Ir -1.92 1.53 12.22; Ir 1.93 1.53 12.22; Ir 0.01 -2.00 -12.44; Ir 0.01 -5.74 -11.22; Ir -1.92 -3.93 -11.94; Ir 1.93 -3.93 -11.94; Ir 0.01 5.82 11.62; Ir 0.01 -2.70 12.72; Ir 0.01 4.08 -12.44; Ir 0.01 3.38 12.72; Ir -3.84 -2.00 -12.44; Ir 3.85 -2.00 -12.44; Ir -1.92 -4.54 12.22; Ir 1.93 -4.54 12.22; Ir -3.84 -2.70 12.72; Ir 3.85 -2.70 12.72; Ir -1.92 -0.89 13.44; Ir 1.93 -0.89 13.44; Ir 0.01 1.04 -13.62; Ir -3.84 1.04 -13.62; Ir 3.85 1.04 -13.62; Ir 0.01 -5.04 -13.62; Ir -5.76 -0.89 13.44; Ir 5.77 -0.89 13.44"}, "run_times": ["relaxations with the learned potential PET-MAD, which propose the guest's sites, 3 runs (108 to 176 atoms): 107 to 499 s each on 16 vCPUs (AMD EPYC).", "r²SCAN relaxation, 3 runs (108 to 109 atoms): 135 to 345 s each on 8 vCPUs (AMD EPYC).", "r²SCAN single point, with a search for lower electronic states, in the DFT code, 3 runs (108 to 109 atoms): 302 to 504 s each on 16 vCPUs (AMD EPYC).", "PBEsol stresses of the perfect crystal, for its lattice, in the DFT code (1 atoms): 5 s on 16 vCPUs (AMD EPYC).", "PBEsol single point, with a search for lower electronic states, in the DFT code, 2 runs (108 to 109 atoms): 139 to 196 s each on 8 vCPUs (AMD EPYC).", "RPBE stresses of the perfect crystal, for its lattice, in the DFT code (1 atoms): 5 s on 16 vCPUs (AMD EPYC).", "RPBE single point, with a search for lower electronic states, in the DFT code, 2 runs (108 to 109 atoms): 145 to 190 s each on 8 vCPUs (AMD EPYC).", "r²SCAN relaxation (176 atoms): 16 s on one H100.", "r²SCAN relaxation, 7 runs (176 to 177 atoms): 423 to 944 s each on 16 vCPUs (AMD EPYC, Intel Xeon).", "r²SCAN single point, with a search for lower electronic states, in the DFT code, 10 runs (176 to 177 atoms): 62 to 111 s each on one H200.", "PBEsol single point, with a search for lower electronic states, in the DFT code, 4 runs (176 to 177 atoms): 29 to 36 s each on one H200.", "RPBE single point, with a search for lower electronic states, in the DFT code, 4 runs (176 to 177 atoms): 31 to 45 s each on one H200.", "r²SCAN relaxation, 6 runs (176 to 177 atoms): 18 to 31 s each on one H200.", "PBEsol single point, with a search for lower electronic states, in the DFT code (176 atoms): 856 s on 16 vCPUs (AMD EPYC).", "RPBE single point, with a search for lower electronic states, in the DFT code (176 atoms): 926 s on 16 vCPUs (AMD EPYC)."]}